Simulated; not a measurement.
{"series": "Pairs of an interstitial H with a defect on a site of Be in wurtzite BeO, at the charge -2", "what_changes": "the partner", "about": "These values are gathered from the members' own records, and the series may have further members that aren't given here. A pair of members is compared in the methods that have both. The methods disagree on it if two put it in opposite orders, each by more than any stated margin, and it's otherwise too close to tell if one is within that margin. Signs are counted likewise. A percentage is null where the mean size is within the margin. Agreement between methods doesn't show that they're right.", "quantities": [{"quantity": "the relaxation volume with the Fermi level tied to the valence band's edge, in Å³", "methods_and_checks": ["Plane-wave PAW DFT, from supercells' stresses, with each method on its own lattice. Against measurements, and as a share of their mean size, HSE06 missed the volumes of 12 dopants in Si, Ge, GaAs and diamond by 20% on average, the pressure shifts of 16 levels in Si, Ge, GaAs and InP by 19%, and the traceless dipoles of 6 defects in Si and diamond by 26%, with every clear sign right. Most of those levels' shifts are largely the band's own. No other host was checked, and so no oxide or nitride."], "members": [{"member": "B on a site of Be", "HSE06": 15.9, "DD-r²SCAN": 15.7, "r²SCAN": 16.0}, {"member": "Li on a site of Be", "note": "In the search this pair lay above its separated parts at every Fermi level, so it isn't bound, and would last only while they can't move.", "HSE06": 12.7, "DD-r²SCAN": 12.4, "r²SCAN": 12.6, "HSEsol": 12.2}], "agreement": {"margin": 0.7, "all methods": {"on_each_member's_sign": {"agree": 2, "disagree": 0}, "on_each_pair's_order": {"agree": 1, "disagree": 0}}, "DD-r²SCAN against HSE06": {"on_each_member's_sign": {"agree": 2, "disagree": 0}, "on_each_pair's_order": {"agree": 1, "disagree": 0}, "mean_difference": -0.25, "mean_absolute_difference_as_percent_of_the_mean_size": 1.7, "mean_absolute_difference_in_changes_between_members_as_percent_of_their_mean_size": 3.1}, "r²SCAN against HSE06": {"on_each_member's_sign": {"agree": 2, "disagree": 0}, "on_each_pair's_order": {"agree": 1, "disagree": 0}, "mean_difference": 0.0, "mean_absolute_difference_as_percent_of_the_mean_size": 0.7, "mean_absolute_difference_in_changes_between_members_as_percent_of_their_mean_size": 6.2}}}]}